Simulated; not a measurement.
{"material": "Pm-3m NdCd(100) on Pnma GeS(001)", "family": "metals on semiconductors and insulators", "design": {"substrate": "GeS", "film": "NdCd", "fit": 1}, "method": "One abrupt interface between two stoichiometric slabs in vacuum, at 0 K, with the film strained to the substrate. Indices are on the axes of each space group's standard setting. Each crystal was relaxed beforehand in r²SCAN+rVV10 in VASP. The learned potential PET-MAD ranked its faces and endings, and with D3 chose the arrangement, and but for magnetic metals and some other magnets set the film's thinning and inner displacements and each slab's far face, which DFT holds as they are. r²SCAN+rVV10 in our DFT code (PAW, 480 eV, dipole correction) relaxed up to 6 Å on each side of the interface, and the same atoms of each slab alone, for up to three pairs of endings. The values are those of the pair with the highest work of separation less the cost of its two cuts, which is the potential's less what the bare slabs gain in DFT. Band edges are those of the unstrained bulk crystals in HSE06, plus any spin–orbit shift from r²SCAN in VASP, lined up by the atoms' potentials in each slab's middle, and followed to the interface along any field there.", "check_against_measurements": {"summary": "The barriers were compared with published measurements on 249 pairs, whatever face was measured and with a pair's two barriers related by its measured gap, and were 0.45 eV off for electrons and 0.53 for holes (root mean square), with the largest misses on wide gaps. Their differences between two substrates under one metal beat predicting none, though for electrons only narrowly without the gaps of over 5 eV, but those between two metals on one substrate didn't: they were 0.44 eV off against 0.38, though 70% of those measured at 0.2 eV or more had the right sign. The works were compared with those of 62 pairs, mostly from liquid drops on ceramics or glass and then raised by 28% (the median by which the solid metals' calculated surface energies exceed their liquids' measured surface tensions), and were 0.76 J/m² too high on average, most of all on nitrides, SiC and diamond, and their differences were worse than predicting none (1.04 against 0.54 J/m²). The dipole is unchecked. Where two metals' barriers were calculated to differ by 0.65 eV or more, the measured difference was typically a third of that, so a ranking of metals is the calculation's, and may not hold in real contacts. The 25 electron barriers that were calculated at 0.6 eV or less, with 1.5 eV or more for holes, were 0.5 eV too low on average. About a fifth of the library was added after this comparison: most of its magnets, ordered alloys and semimetals, every crystal of over 24 atoms, and those with Pr, Nd or a noble gas. Eleven electron barriers with those metals, seven of them Cr's, were then 0.77 eV off, or 0.43 without Cr on BN, which was 2.2 eV too low. Three more were stopped unfinished.", "properties": {"electron barrier": {"bar": "missed, with an error in a change of substrate of 0.63 eV, against a bar of 0.40 and 1.31 for predicting no change", "least_change_taken_as_resolved": "0.65 eV"}, "hole barrier": {"bar": "missed, with an error in a change of substrate of 0.80 eV, against a bar of 0.40 and 1.71 for predicting no change", "least_change_taken_as_resolved": "0.8 eV"}}, "failed": {"a barrier's change between two metals on one substrate": "an error of 0.44 eV, against a bar of 0.40 and 0.38 for predicting no change", "work of separation": "an error in a change of 1.04 J/m², against a bar of 0.45 and 0.54 for predicting no change"}}, "known_limit": "Against measurements of liquid metals on crystals with a gap, this method's works of separation did worse than predicting no change. They are those of ideal, clean faces, and can be many times the measured ones, above all on diamond, SiC and nitrides.", "warnings": ["The 4f electrons of Nd are held in the core, as for a trivalent atom, by pslibrary's PAW files with an added f projector that was set by agreement with VASP.", "Nothing tests how far the two crystals would react in time, or whether this interface could be grown. Other faces, endings or oxygen contents can give very different values."], "caution": "Some of these results are doubtful; see the notes after them.", "substrate": {"formula": "GeS", "space_group": "Pnma", "lattice_lengths_A": [10.519, 3.602, 4.409], "face": "(001)", "cells_in_the_ending": 1, "outer_planes_before_relaxing": "Ge, S₂ at 1.6 Å, Ge at 2.2 Å", "on_the_relaxed_bare_face": "each element's outermost atom lies at a depth of 0.0 Å for Ge and 1.2 Å for S", "hse06_gap_eV": 1.69, "r2scan_rvv10_gap_without_spin_orbit_coupling_eV": 1.3, "spin_orbit_coupling_included": true, "bare_ionisation_energy_eV": 5.12, "bare_electron_affinity_eV": 3.43}, "film": {"formula": "NdCd", "space_group": "Pm-3m", "lattice_lengths_A": [3.823, 3.823, 3.823], "face": "(100)", "cells_in_the_ending": 1, "outer_planes_before_relaxing": "Cd, Nd at 1.9 Å", "on_the_relaxed_bare_face": "each element's outermost atom lies at a depth of 0.0 Å for Cd and 1.9 Å for Nd", "note": "The lattice lengths are the unstrained crystal's, and the bare levels the strained film's.", "bare_work_function_eV": 3.98}, "fit": "8 cells of NdCd(100) on 3 of GeS(001), with [01-1] along [100], in 113.7 Å² and 184 atoms; the film is strained by −0.1% and −2.7% in the plane and +2.8% along its normal", "values": {"electron_barrier_eV": 0.64, "hole_barrier_eV": 1.05, "work_of_separation_J_per_m2": 1.0, "shortest_distance_across_A": 2.68, "interface_dipole_eV": -0.09}, "standard_errors": {}, "definitions": {"electron_barrier_eV": "The substrate's conduction edge less the Fermi level.", "hole_barrier_eV": "The Fermi level less the substrate's valence edge.", "work_of_separation_J_per_m2": "The energy to part the interface into two relaxed slabs, with the film still strained.", "shortest_distance_across_A": "The shortest distance between an atom of the substrate and one of the film.", "interface_dipole_eV": "How far joining raises the film's levels against the substrate's, from where a common vacuum level puts them."}, "search": ["the learned potential PET-MAD, with D3's dispersion, relaxed 32 placings of 2 pairs of endings, and has a work of separation of 0.83 J/m² for this one", "GeS ends, before relaxing and in one cell of its face, in Ge, S₂ at 1.6 Å, Ge at 2.2 Å", "NdCd ends, before relaxing and in one cell of its face, in Cd, Nd at 1.9 Å", "the potential has no spin, and was given La in place of Nd"], "other_endings": [], "bonding": "shortest distance across 2.68 Å (Cd–S, the film's atom first); contacts within 1.17 times their covalent radii and 0.7 Å of both atoms' shortest: Cd–S 3.5 per nm² at 2.68–2.87 Å, Cd–Ge 9.7 per nm² at 2.71–3.06 Å, Nd–Ge 3.5 per nm² at 2.73–3.30 Å, Nd–S 0.9 per nm² at 2.84 Å", "structure": {"cell_A": [[0.0, 10.519, 0.0], [-10.806, 0.0, 0.0], [0.0, 0.0, 51.2]], "symbols": "Ge S S Ge Ge S S Ge Ge S S Ge Ge S S Ge Ge S S Ge Ge S S Ge Ge S S Ge Ge S S Ge Ge S S Ge Ge S S Ge Ge S S Ge Ge S S Ge Ge S S Ge Ge S S Ge Ge S S Ge Ge S S Ge Ge S S Ge Ge S S Ge Ge S S Ge Ge S S Ge Ge S S Ge Ge S S Ge Ge S S Ge Ge S S Ge Ge S S Ge Ge S S Ge Ge S S Ge Ge S S Ge Ge S S Ge Ge S S Ge Nd Cd Nd Cd Nd Cd Nd Cd Nd Cd Nd Cd Nd Cd Nd Cd Nd Cd Nd Cd Nd Cd Nd Cd Nd Cd Nd Cd Nd Cd Nd Cd Nd Cd Nd Cd Nd Cd Nd Cd Nd Cd Nd Cd Nd Cd Nd Cd Nd Cd Nd Cd Nd Cd Nd Cd Nd Cd Nd Cd Nd Cd Nd Cd", "substrate_atoms": 120, "positions_from_the_learned_potential_A": [[-4.5, 0.47, 6.71], [-6.3, 1.48, 7.98], [-4.5, 8.92, 7.99], [-6.31, 3.92, 8.47], [-6.3, 9.25, 9.59], [-4.5, 3.63, 10.05], [-6.3, 6.89, 10.17], [-4.5, 1.26, 10.78], [-4.5, 6.58, 11.76], [-6.3, 1.61, 12.36], [-4.5, 8.92, 12.47], [-6.3, 3.96, 13.02], [-6.3, 9.22, 14.07], [-4.5, 3.66, 14.61], [-6.3, 6.85, 14.68], [-4.5, 1.3, 15.22], [-4.5, 6.56, 16.27], [-6.3, 1.59, 16.82], [-4.5, 8.92, 16.88], [-6.3, 3.96, 17.43], [-6.3, 9.22, 18.48], [-4.5, 3.66, 19.02], [-6.3, 6.85, 19.08], [-4.5, 1.3, 19.63], [-4.5, 6.56, 20.68], [-6.3, 1.59, 21.23], [-4.5, 8.92, 21.29], [-6.3, 3.96, 21.84], [-6.3, 9.22, 22.88], [-4.52, 3.65, 23.47], [-6.27, 6.86, 23.56], [-4.44, 1.28, 24.04], [-4.5, 6.57, 25.15], [-6.29, 1.48, 25.63], [-4.45, 8.99, 25.88], [-6.47, 4.16, 26.66], [-6.36, 9.96, 26.88], [-4.51, 3.65, 28.09], [-6.3, 6.54, 27.66], [-4.85, 5.73, 29.33], [-0.89, 0.47, 6.71], [-2.69, 1.48, 7.98], [-0.9, 8.92, 7.99], [-2.7, 3.92, 8.47], [-2.7, 9.25, 9.59], [-0.9, 3.63, 10.05], [-2.7, 6.89, 10.17], [-0.89, 1.26, 10.78], [-0.9, 6.58, 11.76], [-2.69, 1.61, 12.36], [-0.9, 8.92, 12.47], [-2.7, 3.96, 13.02], [-2.7, 9.22, 14.07], [-0.9, 3.66, 14.61], [-2.7, 6.85, 14.68], [-0.9, 1.3, 15.22], [-0.9, 6.56, 16.27], [-2.7, 1.59, 16.82], [-0.9, 8.92, 16.88], [-2.7, 3.96, 17.43], [-2.7, 9.22, 18.48], [-0.9, 3.66, 19.02], [-2.7, 6.85, 19.08], [-0.9, 1.3, 19.63], [-0.9, 6.56, 20.68], [-2.7, 1.59, 21.23], [-0.9, 8.92, 21.29], [-2.7, 3.96, 21.84], [-2.7, 9.22, 22.88], [-0.9, 3.67, 23.47], [-2.7, 6.87, 23.57], [-0.94, 1.32, 24.08], [-0.95, 6.56, 25.22], [-2.74, 1.62, 25.74], [-1.08, 8.93, 25.97], [-2.73, 3.94, 26.37], [-2.86, 9.13, 27.67], [-0.86, 3.22, 27.83], [-2.9, 6.97, 28.68], [-0.41, 4.44, 29.69], [-8.1, 0.47, 6.71], [-9.9, 1.48, 7.98], [-8.1, 8.92, 7.99], [-9.91, 3.92, 8.47], [-9.9, 9.25, 9.59], [-8.11, 3.63, 10.05], [-9.9, 6.89, 10.17], [-8.1, 1.26, 10.78], [-8.1, 6.58, 11.76], [-9.9, 1.61, 12.36], [-8.1, 8.92, 12.47], [-9.91, 3.96, 13.02], [-9.91, 9.22, 14.07], [-8.1, 3.66, 14.61], [-9.91, 6.85, 14.68], [-8.1, 1.3, 15.22], [-8.1, 6.56, 16.27], [-9.91, 1.59, 16.82], [-8.1, 8.92, 16.88], [-9.91, 3.96, 17.43], [-9.91, 9.22, 18.48], [-8.1, 3.66, 19.02], [-9.91, 6.85, 19.08], [-8.1, 1.3, 19.63], [-8.1, 6.56, 20.68], [-9.91, 1.59, 21.23], [-8.1, 8.92, 21.29], [-9.91, 3.96, 21.84], [-9.91, 9.22, 22.88], [-8.1, 3.66, 23.46], [-9.96, 6.87, 23.62], [-8.14, 1.27, 23.97], [-8.1, 6.51, 25.13], [-9.89, 1.48, 25.62], [-8.11, 8.99, 25.62], [-9.77, 3.75, 26.42], [-9.89, 9.18, 27.19], [-8.11, 3.23, 28.09], [-9.79, 6.92, 27.78], [-7.93, 7.2, 29.14], [-0.26, 4.6, 44.49], [-8.36, 4.61, 42.58], [-0.26, 4.61, 40.47], [-8.37, 4.61, 38.41], [-0.26, 4.61, 36.45], [-8.3, 4.55, 34.35], [-0.12, 4.79, 32.48], [-8.38, 4.71, 30.31], [-0.26, 9.86, 44.49], [-8.36, 9.87, 42.58], [-0.26, 9.87, 40.47], [-8.37, 9.87, 38.41], [-0.26, 9.87, 36.45], [-8.36, 10.01, 34.35], [-0.36, 9.69, 32.48], [-9.77, 10.19, 29.66], [-8.37, 1.97, 44.49], [-5.66, 1.98, 42.58], [-8.36, 1.98, 40.47], [-5.66, 1.98, 38.41], [-8.37, 1.98, 36.45], [-5.99, 2.15, 34.36], [-8.23, 1.72, 31.83], [-5.16, 1.97, 30.27], [-5.66, 4.6, 44.49], [-2.96, 4.61, 42.58], [-5.66, 4.61, 40.47], [-2.96, 4.61, 38.41], [-5.66, 4.61, 36.45], [-2.97, 4.85, 34.26], [-5.72, 4.73, 32.28], [-2.87, 4.02, 30.83], [-8.37, 7.23, 44.49], [-5.66, 7.24, 42.58], [-8.36, 7.24, 40.47], [-5.66, 7.24, 38.41], [-8.37, 7.24, 36.45], [-5.55, 7.27, 34.32], [-8.12, 7.66, 32.04], [-6.69, 9.85, 29.61], [-5.66, 9.86, 44.49], [-2.96, 9.87, 42.58], [-5.66, 9.87, 40.47], [-2.96, 9.87, 38.41], [-5.66, 9.87, 36.45], [-2.89, 9.5, 34.41], [-5.4, 10.09, 32.54], [-2.82, 10.47, 30.21], [-2.96, 1.97, 44.49], [-0.26, 1.98, 42.58], [-2.96, 1.98, 40.47], [-0.26, 1.98, 38.41], [-2.96, 1.98, 36.45], [-10.78, 1.99, 34.24], [-3.06, 1.79, 32.97], [-0.58, 1.9, 30.78], [-2.96, 7.23, 44.49], [-0.26, 7.24, 42.58], [-2.96, 7.24, 40.47], [-0.26, 7.24, 38.41], [-2.96, 7.24, 36.45], [-0.32, 7.24, 34.49], [-3.23, 7.26, 31.69], [-0.27, 7.36, 30.12]], "relaxed_positions_A": [[-4.5, 0.47, 6.71], [-6.3, 1.48, 7.98], [-4.5, 8.92, 7.99], [-6.31, 3.92, 8.47], [-6.3, 9.25, 9.59], [-4.5, 3.63, 10.05], [-6.3, 6.89, 10.17], [-4.5, 1.26, 10.78], [-4.5, 6.58, 11.76], [-6.3, 1.61, 12.36], [-4.5, 8.92, 12.47], [-6.3, 3.96, 13.02], [-6.3, 9.22, 14.07], [-4.5, 3.66, 14.61], [-6.3, 6.85, 14.68], [-4.5, 1.3, 15.22], [-4.5, 6.56, 16.27], [-6.3, 1.59, 16.82], [-4.5, 8.92, 16.88], [-6.3, 3.96, 17.43], [-6.3, 9.22, 18.48], [-4.5, 3.66, 19.02], [-6.3, 6.85, 19.08], [-4.5, 1.3, 19.63], [-4.5, 6.56, 20.68], [-6.3, 1.59, 21.23], [-4.5, 8.92, 21.29], [-6.3, 3.96, 21.84], [-6.3, 9.22, 22.88], [-4.52, 3.65, 23.44], [-6.27, 6.87, 23.51], [-4.44, 1.28, 24.0], [-4.5, 6.62, 25.15], [-6.3, 1.49, 25.58], [-4.41, 9.03, 25.81], [-6.48, 4.22, 26.6], [-6.34, 9.94, 26.81], [-4.58, 3.48, 27.98], [-6.17, 6.46, 27.82], [-5.35, 5.15, 29.6], [-0.89, 0.47, 6.71], [-2.69, 1.48, 7.98], [-0.9, 8.92, 7.99], [-2.7, 3.92, 8.47], [-2.7, 9.25, 9.59], [-0.9, 3.63, 10.05], [-2.7, 6.89, 10.17], [-0.89, 1.26, 10.78], [-0.9, 6.58, 11.76], [-2.69, 1.61, 12.36], [-0.9, 8.92, 12.47], [-2.7, 3.96, 13.02], [-2.7, 9.22, 14.07], [-0.9, 3.66, 14.61], [-2.7, 6.85, 14.68], [-0.9, 1.3, 15.22], [-0.9, 6.56, 16.27], [-2.7, 1.59, 16.82], [-0.9, 8.92, 16.88], [-2.7, 3.96, 17.43], [-2.7, 9.22, 18.48], [-0.9, 3.66, 19.02], [-2.7, 6.85, 19.08], [-0.9, 1.3, 19.63], [-0.9, 6.56, 20.68], [-2.7, 1.59, 21.23], [-0.9, 8.92, 21.29], [-2.7, 3.96, 21.84], [-2.7, 9.22, 22.88], [-0.9, 3.68, 23.44], [-2.7, 6.88, 23.56], [-0.94, 1.32, 24.05], [-0.92, 6.61, 25.2], [-2.73, 1.67, 25.65], [-0.98, 9.0, 25.82], [-2.8, 3.99, 26.34], [-2.74, 9.18, 27.64], [-0.89, 3.29, 27.73], [-2.67, 7.05, 28.45], [-0.46, 4.44, 29.61], [-8.1, 0.47, 6.71], [-9.9, 1.48, 7.98], [-8.1, 8.92, 7.99], [-9.91, 3.92, 8.47], [-9.9, 9.25, 9.59], [-8.11, 3.63, 10.05], [-9.9, 6.89, 10.17], [-8.1, 1.26, 10.78], [-8.1, 6.58, 11.76], [-9.9, 1.61, 12.36], [-8.1, 8.92, 12.47], [-9.91, 3.96, 13.02], [-9.91, 9.22, 14.07], [-8.1, 3.66, 14.61], [-9.91, 6.85, 14.68], [-8.1, 1.3, 15.22], [-8.1, 6.56, 16.27], [-9.91, 1.59, 16.82], [-8.1, 8.92, 16.88], [-9.91, 3.96, 17.43], [-9.91, 9.22, 18.48], [-8.1, 3.66, 19.02], [-9.91, 6.85, 19.08], [-8.1, 1.3, 19.63], [-8.1, 6.56, 20.68], [-9.91, 1.59, 21.23], [-8.1, 8.92, 21.29], [-9.91, 3.96, 21.84], [-9.91, 9.22, 22.88], [-8.09, 3.64, 23.43], [-9.93, 6.85, 23.57], [-8.14, 1.26, 23.94], [-8.07, 6.56, 25.11], [-9.89, 1.54, 25.57], [-8.1, 9.02, 25.5], [-9.8, 3.85, 26.29], [-9.85, 9.14, 27.13], [-8.18, 3.32, 27.96], [-9.74, 6.88, 27.65], [-7.93, 7.21, 29.1], [-0.35, 4.56, 44.22], [-8.45, 4.57, 42.31], [-0.34, 4.57, 40.19], [-8.45, 4.57, 38.14], [-0.35, 4.57, 36.18], [-8.42, 4.46, 34.22], [-0.16, 4.83, 32.29], [-8.29, 4.66, 30.28], [-0.35, 9.82, 44.22], [-8.45, 9.83, 42.31], [-0.34, 9.83, 40.19], [-8.45, 9.83, 38.14], [-0.35, 9.83, 36.18], [-8.42, 9.94, 34.21], [-0.42, 9.65, 32.34], [-9.78, 10.2, 29.63], [-8.45, 1.93, 44.22], [-5.75, 1.94, 42.31], [-8.45, 1.94, 40.19], [-5.75, 1.94, 38.14], [-8.45, 1.94, 36.18], [-6.0, 2.0, 34.31], [-8.35, 1.71, 31.91], [-5.29, 1.93, 30.29], [-5.75, 4.56, 44.22], [-3.05, 4.57, 42.31], [-5.75, 4.57, 40.19], [-3.05, 4.57, 38.14], [-5.75, 4.57, 36.18], [-2.97, 4.86, 34.05], [-5.77, 4.53, 32.34], [-2.94, 4.03, 30.72], [-8.45, 7.19, 44.22], [-5.75, 7.2, 42.31], [-8.45, 7.2, 40.19], [-5.75, 7.2, 38.14], [-8.45, 7.2, 36.18], [-5.58, 7.23, 34.11], [-8.24, 7.59, 31.96], [-6.75, 9.86, 29.56], [-5.75, 9.82, 44.22], [-3.05, 9.83, 42.31], [-5.75, 9.83, 40.19], [-3.05, 9.83, 38.14], [-5.75, 9.83, 36.18], [-2.98, 9.48, 34.19], [-5.56, 10.03, 32.43], [-2.9, 10.51, 30.17], [-3.05, 1.93, 44.22], [-0.35, 1.94, 42.31], [-3.05, 1.94, 40.19], [-0.35, 1.94, 38.14], [-3.05, 1.94, 36.18], [-10.91, 2.0, 34.1], [-3.07, 1.82, 32.8], [-0.63, 1.88, 30.72], [-3.05, 7.19, 44.22], [-0.35, 7.2, 42.31], [-3.05, 7.2, 40.19], [-0.35, 7.2, 38.14], [-3.05, 7.2, 36.18], [-0.5, 7.2, 34.31], [-3.41, 7.28, 31.19], [-0.35, 7.41, 29.92]], "largest_force_eV_per_A": 0.074}, "notes_on_the_results": {"warnings": ["The joined cell has rearranged, moving an atom of Ge in GeS by 2.2 Å and an atom of Cd in NdCd by 2.9 Å, and another search could end elsewhere.", "The crystals have begun to react or mix, and the values include that. These atoms have lost at least half of their shortest bonds to their own crystal, and are bonded to the other: 1 S of GeS (from Ge to Cd) and 1 Ge of GeS (from S to Nd)."]}, "run_times": ["structure search with the learned potential PET-MAD and D3 (184 atoms): 726 s on 16 vCPUs (AMD EPYC).", "r²SCAN+rVV10 potentials and edges of a bulk crystal in our DFT code (8 atoms): 6 s on 16 vCPUs (Intel Xeon).", "HSE06 band edges of a bulk crystal in our DFT code (8 atoms): 6 s on 16 vCPUs (AMD EPYC).", "r²SCAN+rVV10 relaxation of a slab in our DFT code (184 atoms): 3,061 s on 16 vCPUs (AMD EPYC).", "r²SCAN+rVV10 single point of a slab in our DFT code (184 atoms): 360 s on 60 vCPUs (Intel Xeon).", "r²SCAN+rVV10 relaxation of a slab in our DFT code, 2 runs (64 to 120 atoms): 121 to 131 s each on 16 vCPUs (Intel Xeon).", "r²SCAN+rVV10 single point of a slab in our DFT code, 2 runs (64 to 120 atoms): 57 to 143 s each on 16 vCPUs (AMD EPYC)."]}